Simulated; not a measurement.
{"material": "P4mm BaTiO₃(100) on Pn-3m Cu₂O(110)", "family": "junctions of semiconductors and insulators", "design": {"substrate": "Cu2O", "film": "BaTiO3", "fit": 1}, "method": "One abrupt interface between two stoichiometric slabs in vacuum, at 0 K, with the film strained to the substrate. Indices are on the axes of each space group's standard setting. Each crystal was relaxed beforehand in r²SCAN+rVV10 in VASP. The learned potential PET-MAD ranked its faces and endings, and with D3 chose the arrangement, and but for magnetic metals and some other magnets set the film's thinning and inner displacements and each slab's far face, which DFT holds as they are. r²SCAN+rVV10 in our DFT code (PAW, 480 eV, dipole correction) relaxed up to 6 Å on each side of the interface, and the same atoms of each slab alone, for up to three pairs of endings. The values are those of the pair with the highest work of separation less the cost of its two cuts, which is the potential's. That pair's bare substrate is then looked up in a table, made once beforehand, of the slabs that this library's calculations relaxed for the same cut of that face. The lowest in the same cell and on the same k-mesh is taken, unless one on another mesh, or in a smaller cell that tiles this one, is clearly lower. Any with more paired anions is passed over. The table's slab is run as it stands, in this cell and on this k-mesh, and here it's 0.19 J/m² lower than the search's own. So the work of separation, the substrate's bare levels and the dipole are that slab's. The bare film is the search's own, and may not be its lowest. The field that carries the joined cell's band edges to the interface is still fitted with the search's own slab. Band edges are those of the unstrained bulk crystals in HSE06, plus any spin–orbit shift, lined up by the atoms' potentials in each slab's middle, and followed to the interface along any field there. The spin–orbit shifts of Cu₂O and BaTiO₃ are from r²SCAN in VASP.", "check_against_measurements": {"summary": "The valence offsets were compared with published measurements on 103 pairs, whatever face was measured, and the conduction offsets on 40, many of them derived from measured gaps. They were 0.91 and 0.93 eV off (root mean square). Half of the valence offsets were within 0.38 eV, but 19 missed by over 1 eV, and the worst by 3.9 eV. Sorted afterwards, those with a face that is said to be made neutral by a partly filled plane, or with a warning of a field, did no better than predicting no change, and those with a gap of over 6 eV were about 1.2 eV off. The work and the dipole are unchecked. About a fifth of the library was added after this comparison: most of its magnets, ordered alloys and semimetals, every crystal of over 24 atoms, and those with Pr, Nd or a noble gas.", "properties": {"valence offset": {"bar": "missed, with a mean error in a change of 0.92 eV, against a bar of 0.35 and 1.76 for predicting no change", "least_change_taken_as_resolved": "0.95 eV"}, "conduction offset": {"bar": "missed, with a mean error in a change of 0.70 eV, against a bar of 0.35 and 1.42 for predicting no change", "least_change_taken_as_resolved": "0.95 eV"}}}, "warnings": ["Nothing tests how far the two crystals would react in time, or whether this interface could be grown. Other faces, endings or oxygen contents can give very different values."], "caution": "Some of these results are doubtful; see the notes after them.", "substrate": {"formula": "Cu2O", "space_group": "Pn-3m", "lattice_lengths_A": [4.24, 4.24, 4.24], "face": "(110)", "cells_in_the_ending": 1, "outer_planes_before_relaxing": "Cu, Cu₂O₂ at 1.5 Å, Cu₂ at 3.0 Å (the cut goes through a plane of Cu₂, and leaves it partly filled, with Cu)", "on_the_relaxed_bare_face": "each element's outermost atom lies at a depth of 0.0 Å for O and 0.6 Å for Cu", "hse06_gap_eV": 1.95, "r2scan_rvv10_gap_without_spin_orbit_coupling_eV": 0.79, "spin_orbit_coupling_included": true, "bare_ionisation_energy_eV": null, "bare_electron_affinity_eV": null}, "film": {"formula": "BaTiO3", "space_group": "P4mm", "lattice_lengths_A": [3.976, 3.976, 4.038], "face": "(100)", "cells_in_the_ending": 1, "outer_planes_before_relaxing": "TiO₂, BaO at 2.0 Å", "on_the_relaxed_bare_face": "each element's outermost atom lies at a depth of 0.0 Å for O, 0.1 Å for Ti and 1.9 Å for Ba", "note": "The lattice lengths are the unstrained crystal's, and the bare levels the strained film's.", "hse06_gap_eV": 3.28, "r2scan_rvv10_gap_without_spin_orbit_coupling_eV": 2.21, "spin_orbit_coupling_included": true, "bare_ionisation_energy_eV": 7.39, "bare_electron_affinity_eV": 4.11}, "fit": "3 cells of BaTiO₃(100) on 2 of Cu₂O(110), with [001] along [001], in 50.8 Å² and 171 atoms; the film is strained by +5.0% and +0.5% in the plane and −1.4% along its normal", "values": {"valence_offset_eV": -2.33, "conduction_offset_eV": -0.99, "work_of_separation_J_per_m2": 1.45, "shortest_distance_across_A": 1.86, "interface_dipole_eV": null, "alignment": "staggered (type II), with the lower conduction edge in BaTiO₃ and the higher valence edge in Cu₂O"}, "standard_errors": {"valence_offset_eV": 0.5, "conduction_offset_eV": 0.5, "work_of_separation_J_per_m2": 0.02, "shortest_distance_across_A": 0.04, "interface_dipole_eV": null}, "definitions": {"valence_offset_eV": "The film's valence edge less the substrate's.", "conduction_offset_eV": "The film's conduction edge less the substrate's.", "work_of_separation_J_per_m2": "The energy to part the interface into two relaxed slabs, with the film still strained.", "shortest_distance_across_A": "The shortest distance between an atom of the substrate and one of the film.", "interface_dipole_eV": "How far joining raises the film's levels against the substrate's, from where a common vacuum level puts them.", "standard_errors": "Rough allowances for tied endings or joined cells, a field in a slab, charge in r²SCAN's bands or a semimetal's gap on the k-mesh. They aren't statistical, and leave out the method's own error."}, "search": ["the learned potential PET-MAD, with D3's dispersion, relaxed 32 placings of 2 pairs of endings, and has a work of separation of 1.73 J/m² for this one, against its own bare slabs", "Cu₂O ends, before relaxing and in one cell of its face, in Cu, Cu₂O₂ at 1.5 Å, Cu₂ at 3.0 Å (the cut goes through a plane of Cu₂, and leaves it partly filled, with Cu)", "BaTiO₃ ends, before relaxing and in one cell of its face, in TiO₂, BaO at 2.0 Å"], "other_endings": ["with BaTiO₃ ending in BaO, TiO₂ at 2.0 Å, the search's own cells rank 0.03 J/m² behind in the same DFT, and that pair was taken no further", "another pair of endings ties with the first, in this ranking or in the potential's alone, so its values could have come first"], "bonding": "shortest distance across 1.86 Å (O–Cu, the film's atom first); contacts within 1.17 times their covalent radii and 0.7 Å of both atoms' shortest: O–Cu 3.9 per nm² at 1.86 Å, Ti–O 2.0 per nm² at 2.04 Å, Ti–Cu 3.9 per nm² at 2.96–2.97 Å", "structure": {"cell_A": [[4.24, 0.0, 0.0], [0.0, 11.992, 0.0], [0.0, 0.0, 56.0]], "symbols": "Cu Cu Cu O O Cu Cu Cu Cu O O Cu Cu Cu Cu O O Cu Cu Cu Cu O O Cu Cu Cu Cu O O Cu Cu Cu Cu O O Cu Cu Cu Cu O O Cu Cu Cu Cu O O Cu Cu Cu Cu O O Cu Cu Cu Cu O O Cu Cu Cu Cu O O Cu Cu Cu Cu O O Cu Cu Cu Cu O O Cu Cu Cu Cu O O Cu Cu Cu Cu O O Cu Cu Cu Cu O O Cu Ba O Ti O O Ba O Ti O O Ba O Ti O O Ba O Ti O O Ba O Ti O O Ba O Ti O O Ba O Ti O O Ba O Ti O O Ba O Ti O O Ba O Ti O O Ba O Ti O O Ba O Ti O O Ba O Ti O O Ba O Ti O O Ba O Ti O O", "substrate_atoms": 96, "positions_from_the_learned_potential_A": [[1.82, 3.0, 7.14], [3.36, 4.6, 7.95], [3.36, 1.41, 7.95], [0.05, 3.0, 7.79], [2.24, 0.0, 7.82], [1.14, 0.0, 9.27], [0.92, 3.0, 9.45], [3.24, 1.52, 10.81], [3.24, 4.49, 10.8], [0.05, 0.01, 10.77], [2.15, 3.0, 10.83], [1.06, 3.0, 12.29], [1.06, 0.0, 12.29], [3.18, 4.5, 13.79], [3.18, 1.5, 13.79], [0.0, 3.0, 13.79], [2.12, 0.0, 13.79], [1.06, 0.0, 15.29], [1.06, 3.0, 15.29], [3.18, 1.5, 16.78], [3.18, 4.5, 16.78], [0.0, 0.0, 16.78], [2.12, 3.0, 16.78], [1.06, 3.0, 18.28], [1.06, 0.0, 18.28], [3.18, 4.5, 19.78], [3.18, 1.5, 19.78], [0.0, 3.0, 19.78], [2.12, 0.0, 19.78], [1.06, 0.0, 21.28], [1.06, 3.0, 21.28], [3.18, 1.5, 22.78], [3.18, 4.5, 22.78], [0.0, 0.0, 22.78], [2.12, 3.0, 22.78], [1.06, 3.0, 24.28], [1.06, 0.0, 24.28], [3.27, 4.45, 25.79], [3.28, 1.55, 25.78], [0.16, 3.0, 25.89], [2.17, 0.09, 25.73], [0.96, 11.98, 27.11], [0.97, 2.99, 27.58], [2.97, 1.52, 28.52], [2.95, 4.45, 28.53], [3.97, 11.96, 28.46], [2.0, 2.98, 29.15], [0.93, 5.58, 29.79], [1.82, 9.0, 7.14], [3.36, 10.59, 7.95], [3.36, 7.41, 7.95], [0.05, 9.0, 7.79], [2.24, 6.0, 7.82], [1.14, 6.0, 9.27], [0.92, 8.99, 9.45], [3.24, 7.51, 10.81], [3.24, 10.48, 10.8], [0.05, 6.0, 10.77], [2.15, 9.0, 10.83], [1.06, 8.99, 12.29], [1.06, 6.0, 12.29], [3.18, 10.49, 13.79], [3.18, 7.49, 13.79], [0.0, 8.99, 13.79], [2.12, 6.0, 13.79], [1.06, 6.0, 15.29], [1.06, 8.99, 15.29], [3.18, 7.49, 16.78], [3.18, 10.49, 16.78], [0.0, 6.0, 16.78], [2.12, 8.99, 16.78], [1.06, 8.99, 18.28], [1.06, 6.0, 18.28], [3.18, 10.49, 19.78], [3.18, 7.49, 19.78], [0.0, 8.99, 19.78], [2.12, 6.0, 19.78], [1.06, 6.0, 21.28], [1.06, 8.99, 21.28], [3.18, 7.49, 22.78], [3.18, 10.49, 22.78], [0.0, 6.0, 22.78], [2.12, 8.99, 22.78], [1.06, 8.99, 24.28], [1.06, 6.0, 24.28], [3.13, 10.53, 25.66], [3.13, 7.45, 25.66], [4.13, 8.99, 25.67], [2.15, 5.91, 25.74], [0.94, 6.0, 27.12], [0.88, 8.99, 27.22], [2.87, 7.51, 28.52], [2.88, 10.46, 28.51], [3.95, 6.02, 28.47], [1.86, 8.99, 28.72], [0.95, 0.38, 29.79], [0.19, 0.93, 48.8], [2.07, 2.97, 48.86], [2.33, 2.91, 47.0], [4.17, 2.95, 47.0], [2.15, 0.98, 46.97], [0.14, 0.93, 44.98], [2.1, 2.98, 44.99], [2.33, 2.86, 43.05], [4.14, 2.96, 43.05], [2.13, 1.0, 43.05], [0.13, 0.92, 41.09], [2.11, 2.98, 41.09], [2.33, 2.86, 39.13], [4.14, 2.96, 39.13], [2.13, 1.0, 39.13], [0.13, 0.92, 37.17], [2.11, 2.98, 37.17], [2.31, 2.88, 35.21], [4.12, 2.95, 35.19], [2.11, 1.01, 35.2], [0.11, 0.98, 33.18], [2.07, 2.97, 33.17], [2.3, 2.95, 31.2], [4.03, 2.96, 31.27], [2.03, 0.92, 31.2], [0.19, 4.93, 48.8], [2.07, 6.97, 48.86], [2.33, 6.9, 47.0], [4.17, 6.94, 47.0], [2.15, 4.97, 46.97], [0.14, 4.92, 44.98], [2.1, 6.98, 44.99], [2.33, 6.86, 43.05], [4.14, 6.96, 43.05], [2.13, 5.0, 43.05], [0.13, 4.92, 41.09], [2.11, 6.98, 41.09], [2.33, 6.86, 39.13], [4.14, 6.96, 39.13], [2.13, 5.0, 39.13], [0.13, 4.92, 37.17], [2.11, 6.98, 37.17], [2.33, 6.85, 35.27], [4.14, 6.93, 35.23], [2.12, 4.98, 35.21], [0.1, 4.9, 33.18], [2.1, 6.93, 33.29], [2.36, 7.06, 31.46], [4.12, 6.99, 31.41], [2.03, 5.03, 31.2], [0.19, 8.92, 48.8], [2.07, 10.97, 48.86], [2.33, 10.9, 47.0], [4.17, 10.94, 47.0], [2.15, 8.97, 46.97], [0.14, 8.92, 44.98], [2.1, 10.97, 44.99], [2.33, 10.86, 43.05], [4.14, 10.96, 43.05], [2.13, 9.0, 43.05], [0.13, 8.91, 41.09], [2.11, 10.98, 41.09], [2.33, 10.86, 39.13], [4.14, 10.96, 39.13], [2.13, 9.0, 39.13], [0.13, 8.91, 37.17], [2.11, 10.98, 37.17], [2.33, 10.89, 35.27], [4.14, 10.96, 35.23], [2.14, 9.0, 35.22], [0.15, 8.94, 33.3], [2.1, 11.01, 33.28], [2.36, 10.82, 31.46], [4.12, 10.92, 31.39], [2.13, 8.95, 31.47]], "relaxed_positions_A": [[1.82, 3.0, 7.14], [3.36, 4.6, 7.95], [3.36, 1.41, 7.95], [0.05, 3.0, 7.79], [2.24, 0.0, 7.82], [1.14, 0.0, 9.27], [0.92, 3.0, 9.45], [3.24, 1.52, 10.81], [3.24, 4.49, 10.8], [0.05, 0.01, 10.77], [2.15, 3.0, 10.83], [1.06, 3.0, 12.29], [1.06, 0.0, 12.29], [3.18, 4.5, 13.79], [3.18, 1.5, 13.79], [0.0, 3.0, 13.79], [2.12, 0.0, 13.79], [1.06, 0.0, 15.29], [1.06, 3.0, 15.29], [3.18, 1.5, 16.78], [3.18, 4.5, 16.78], [0.0, 0.0, 16.78], [2.12, 3.0, 16.78], [1.06, 3.0, 18.28], [1.06, 0.0, 18.28], [3.18, 4.5, 19.78], [3.18, 1.5, 19.78], [0.0, 3.0, 19.78], [2.12, 0.0, 19.78], [1.06, 0.0, 21.28], [1.06, 3.0, 21.28], [3.18, 1.5, 22.78], [3.18, 4.5, 22.78], [0.0, 0.0, 22.78], [2.12, 3.0, 22.78], [1.06, 3.0, 24.28], [1.06, 0.0, 24.28], [3.28, 4.44, 25.79], [3.29, 1.56, 25.79], [0.18, 3.0, 25.9], [2.18, 0.09, 25.72], [0.97, 11.97, 27.1], [0.99, 2.99, 27.59], [2.99, 1.51, 28.52], [2.98, 4.46, 28.54], [3.97, 11.93, 28.46], [2.02, 2.98, 29.17], [0.94, 5.56, 29.77], [1.82, 9.0, 7.14], [3.36, 10.59, 7.95], [3.36, 7.41, 7.95], [0.05, 9.0, 7.79], [2.24, 6.0, 7.82], [1.14, 6.0, 9.27], [0.92, 8.99, 9.45], [3.24, 7.51, 10.81], [3.24, 10.48, 10.8], [0.05, 6.0, 10.77], [2.15, 9.0, 10.83], [1.06, 8.99, 12.29], [1.06, 6.0, 12.29], [3.18, 10.49, 13.79], [3.18, 7.49, 13.79], [0.0, 8.99, 13.79], [2.12, 6.0, 13.79], [1.06, 6.0, 15.29], [1.06, 8.99, 15.29], [3.18, 7.49, 16.78], [3.18, 10.49, 16.78], [0.0, 6.0, 16.78], [2.12, 8.99, 16.78], [1.06, 8.99, 18.28], [1.06, 6.0, 18.28], [3.18, 10.49, 19.78], [3.18, 7.49, 19.78], [0.0, 8.99, 19.78], [2.12, 6.0, 19.78], [1.06, 6.0, 21.28], [1.06, 8.99, 21.28], [3.18, 7.49, 22.78], [3.18, 10.49, 22.78], [0.0, 6.0, 22.78], [2.12, 8.99, 22.78], [1.06, 8.99, 24.28], [1.06, 6.0, 24.28], [3.15, 10.53, 25.67], [3.14, 7.45, 25.68], [4.14, 8.99, 25.69], [2.16, 5.9, 25.73], [0.95, 6.01, 27.11], [0.89, 8.99, 27.24], [2.85, 7.52, 28.56], [2.86, 10.46, 28.55], [3.95, 6.04, 28.47], [1.83, 8.99, 28.77], [0.96, 0.39, 29.77], [0.18, 0.93, 48.8], [2.06, 2.98, 48.86], [2.32, 2.91, 47.0], [4.16, 2.95, 47.0], [2.14, 0.98, 46.97], [0.13, 0.93, 44.98], [2.09, 2.98, 44.99], [2.32, 2.87, 43.05], [4.14, 2.97, 43.05], [2.13, 1.01, 43.05], [0.13, 0.92, 41.09], [2.1, 2.98, 41.09], [2.32, 2.87, 39.13], [4.14, 2.97, 39.13], [2.13, 1.01, 39.13], [0.13, 0.92, 37.17], [2.1, 2.98, 37.17], [2.31, 2.89, 35.19], [4.12, 2.95, 35.19], [2.11, 1.01, 35.21], [0.11, 0.98, 33.18], [2.08, 2.97, 33.19], [2.31, 2.95, 31.19], [4.05, 2.96, 31.28], [2.03, 0.92, 31.2], [0.18, 4.93, 48.8], [2.06, 6.97, 48.86], [2.32, 6.91, 47.0], [4.16, 6.95, 47.0], [2.14, 4.98, 46.97], [0.13, 4.93, 44.98], [2.09, 6.98, 44.99], [2.32, 6.86, 43.05], [4.14, 6.96, 43.05], [2.13, 5.0, 43.05], [0.13, 4.92, 41.09], [2.1, 6.98, 41.09], [2.32, 6.86, 39.13], [4.14, 6.96, 39.13], [2.13, 5.0, 39.13], [0.13, 4.92, 37.17], [2.1, 6.98, 37.17], [2.33, 6.86, 35.25], [4.14, 6.93, 35.24], [2.12, 4.98, 35.22], [0.11, 4.91, 33.19], [2.1, 6.92, 33.3], [2.36, 7.06, 31.45], [4.11, 6.98, 31.41], [2.02, 5.03, 31.19], [0.18, 8.93, 48.8], [2.06, 10.97, 48.86], [2.32, 10.9, 47.0], [4.16, 10.94, 47.0], [2.14, 8.97, 46.97], [0.13, 8.92, 44.98], [2.09, 10.98, 44.99], [2.32, 10.86, 43.05], [4.14, 10.96, 43.05], [2.13, 9.0, 43.05], [0.13, 8.92, 41.09], [2.1, 10.98, 41.09], [2.32, 10.86, 39.13], [4.14, 10.96, 39.13], [2.13, 9.0, 39.13], [0.13, 8.92, 37.17], [2.1, 10.98, 37.17], [2.33, 10.9, 35.25], [4.14, 10.96, 35.23], [2.14, 9.0, 35.22], [0.14, 8.94, 33.29], [2.1, 11.01, 33.29], [2.36, 10.83, 31.44], [4.11, 10.92, 31.4], [2.14, 8.95, 31.5]], "largest_force_eV_per_A": 0.035}, "notes_on_the_results": {"warnings": ["Alone, the slab of Cu₂O has states deep in its gap, as a face that isn't fully reconstructed does. Its bare levels, the dipole and the work may therefore be far from a real surface's, and so may the line-up where the crystals hardly bond.", "In the slab of BaTiO₃, the elements' potentials have shifted from the bulk's by amounts that differ by 0.60 eV, and their mean places its edges.", "In r²SCAN's narrower gaps the two crystals' bands overlap, so charge that passes between them may make the offsets too small.", "Alone, the slab of Cu₂O has rearranged, moving an atom of Cu by 2.1 Å. Its bare levels are that slab's, and the work is measured against it.", "The method joins the film to the table's slab again only where under 0.5 J/m² of work is left, so this joined cell is the search's own, and may not be the lowest. A lower one would have a higher work, and could have another line-up and dipole.", "The comparison with measurements had each search's own bare slabs and joined cell, so it doesn't test a work that is found this way."], "why_null": "Values of bare_ionisation_energy_eV, bare_electron_affinity_eV and interface_dipole_eV that aren't known to be sound are left out."}, "run_times": ["structure search with the learned potential PET-MAD and D3 (171 atoms): 368 s on 16 vCPUs (AMD EPYC).", "r²SCAN+rVV10 potentials and edges of a bulk crystal in our DFT code, 2 runs (5 to 6 atoms): 6 to 7 s each on 16 vCPUs (AMD EPYC, Intel Xeon).", "HSE06 band edges of a bulk crystal in our DFT code, 2 runs (5 to 6 atoms): 9 to 14 s each on 16 vCPUs (AMD EPYC, Intel Xeon).", "r²SCAN+rVV10 relaxation of a slab in our DFT code (171 atoms): 1,341 s on 16 vCPUs (AMD EPYC).", "r²SCAN+rVV10 single point of a slab in our DFT code, 5 runs (75 to 171 atoms): 22 to 375 s each on 16 vCPUs (AMD EPYC, Intel Xeon).", "r²SCAN+rVV10 relaxation of a slab in our DFT code, 4 runs (75 to 171 atoms): 38 to 595 s each on 16 vCPUs (AMD EPYC).", "r²SCAN+rVV10 single point of the table's slab in our DFT code (96 atoms): 147 s on 16 vCPUs (AMD EPYC).", "HSE06 band edges of Cu₂O, at listed points and over the zone, in our DFT code (6 atoms): 9 s on 16 vCPUs (AMD EPYC).", "HSE06 band edges of BaTiO₃, at listed points and over the zone, in our DFT code (5 atoms): 11 s on 16 vCPUs (AMD EPYC)."]}